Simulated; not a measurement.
{"material": "Pm-3m TiIr₃(110) on Fddd Sc₂Se₃(001)", "family": "metals on semiconductors and insulators", "design": {"substrate": "Sc2Se3", "film": "TiIr3", "fit": 1}, "method": "One abrupt interface between two stoichiometric slabs in vacuum, at 0 K, with the film strained to the substrate. Indices are on the axes of each space group's standard setting. Each crystal was relaxed beforehand in r²SCAN+rVV10 in VASP. The learned potential PET-MAD ranked its faces and endings, and with D3 chose the arrangement, and but for magnetic metals and some other magnets set the film's thinning and inner displacements and each slab's far face, which DFT holds as they are. r²SCAN+rVV10 in our DFT code (PAW, 480 eV, dipole correction) relaxed up to 6 Å on each side of the interface, and the same atoms of each slab alone, for up to three pairs of endings. The values are those of the pair with the highest work of separation less the cost of its two cuts, which is the potential's less what the bare slabs gain in DFT. Band edges are those of the unstrained bulk crystals in HSE06, plus any spin–orbit shift from r²SCAN in VASP, lined up by the atoms' potentials in each slab's middle, and followed to the interface along any field there.", "check_against_measurements": {"summary": "The barriers were compared with published measurements on 249 pairs, whatever face was measured and with a pair's two barriers related by its measured gap, and were 0.45 eV off for electrons and 0.53 for holes (root mean square), with the largest misses on wide gaps. Their differences between two substrates under one metal beat predicting none, though for electrons only narrowly without the gaps of over 5 eV, but those between two metals on one substrate didn't: they were 0.44 eV off against 0.38, though 70% of those measured at 0.2 eV or more had the right sign. The works were compared with those of 62 pairs, mostly from liquid drops on ceramics or glass and then raised by 28% (the median by which the solid metals' calculated surface energies exceed their liquids' measured surface tensions), and were 0.76 J/m² too high on average, most of all on nitrides, SiC and diamond, and their differences were worse than predicting none (1.04 against 0.54 J/m²). The dipole is unchecked. Where two metals' barriers were calculated to differ by 0.65 eV or more, the measured difference was typically a third of that, so a ranking of metals is the calculation's, and may not hold in real contacts. The 25 electron barriers that were calculated at 0.6 eV or less, with 1.5 eV or more for holes, were 0.5 eV too low on average. About a fifth of the library was added after this comparison: most of its magnets, ordered alloys and semimetals, every crystal of over 24 atoms, and those with Pr, Nd or a noble gas. Eleven electron barriers with those metals, seven of them Cr's, were then 0.77 eV off, or 0.43 without Cr on BN, which was 2.2 eV too low. Three more were stopped unfinished.", "properties": {"electron barrier": {"bar": "missed, with an error in a change of substrate of 0.63 eV, against a bar of 0.40 and 1.31 for predicting no change", "least_change_taken_as_resolved": "0.65 eV"}, "hole barrier": {"bar": "missed, with an error in a change of substrate of 0.80 eV, against a bar of 0.40 and 1.71 for predicting no change", "least_change_taken_as_resolved": "0.8 eV"}}, "failed": {"a barrier's change between two metals on one substrate": "an error of 0.44 eV, against a bar of 0.40 and 0.38 for predicting no change", "work of separation": "an error in a change of 1.04 J/m², against a bar of 0.45 and 0.54 for predicting no change"}}, "known_limit": "Against measurements of liquid metals on crystals with a gap, this method's works of separation did worse than predicting no change. They are those of ideal, clean faces, and can be many times the measured ones, above all on diamond, SiC and nitrides. Our DFT code often warns that a k-mesh, which is shifted off Γ, lacks the crystal's symmetry. For 107 bulk crystals with that warning, the HSE06 gaps were within 0.1 eV of VASP's. Its effect on the slabs is untested.", "warnings": ["Nothing tests how far the two crystals would react in time, or whether this interface could be grown. Other faces, endings or oxygen contents can give very different values."], "caution": "Some of these results are doubtful; see the notes after them.", "substrate": {"formula": "Sc2Se3", "space_group": "Fddd", "lattice_lengths_A": [7.689, 10.84, 23.003], "face": "(001)", "cells_in_the_ending": 1, "outer_planes_before_relaxing": "ScSe₂, Sc₂Se₂ at 1.9 Å", "on_the_relaxed_bare_face": "each element's outermost atom lies at a depth of 0.0 Å for Se and 0.3 Å for Sc", "hse06_gap_eV": 1.25, "r2scan_rvv10_gap_without_spin_orbit_coupling_eV": 0.9, "spin_orbit_coupling_included": true, "bare_ionisation_energy_eV": 5.45, "bare_electron_affinity_eV": 4.2}, "film": {"formula": "TiIr3", "space_group": "Pm-3m", "lattice_lengths_A": [3.841, 3.841, 3.841], "face": "(110)", "cells_in_the_ending": 1, "outer_planes_before_relaxing": "Ir₂, TiIr at 1.4 Å, Ir₂ at 2.7 Å", "on_the_relaxed_bare_face": "each element's outermost atom lies at a depth of 0.0 Å for Ir and 1.3 Å for Ti", "note": "The lattice lengths are the unstrained crystal's, and the bare levels the strained film's.", "bare_work_function_eV": 4.76}, "fit": "2 cells of TiIr₃(110) on 1 of Sc₂Se₃(001), with [1-1-1] along [110], in 41.7 Å² and 80 atoms; the film is strained by +0.1% and −0.2% in the plane and +0.2% along its normal", "values": {"electron_barrier_eV": 0.34, "hole_barrier_eV": 0.91, "work_of_separation_J_per_m2": 2.3, "shortest_distance_across_A": 2.58, "interface_dipole_eV": 0.22}, "standard_errors": {"electron_barrier_eV": 0.2, "hole_barrier_eV": 0.2, "interface_dipole_eV": 0.2}, "definitions": {"electron_barrier_eV": "The substrate's conduction edge less the Fermi level.", "hole_barrier_eV": "The Fermi level less the substrate's valence edge.", "work_of_separation_J_per_m2": "The energy to part the interface into two relaxed slabs, with the film still strained.", "shortest_distance_across_A": "The shortest distance between an atom of the substrate and one of the film.", "interface_dipole_eV": "How far joining raises the film's levels against the substrate's, from where a common vacuum level puts them.", "standard_errors": "Rough allowances for tied endings, a field in a slab, charge in r²SCAN's bands or a semimetal's gap on the k-mesh. They aren't statistical, and leave out the method's own error."}, "search": ["the learned potential PET-MAD, with D3's dispersion, relaxed 32 placings of 2 pairs of endings, and has a work of separation of 2.50 J/m² for this one", "Sc₂Se₃ ends, before relaxing and in one cell of its face, in ScSe₂, Sc₂Se₂ at 1.9 Å", "TiIr₃ ends, before relaxing and in one cell of its face, in Ir₂, TiIr at 1.4 Å, Ir₂ at 2.7 Å"], "other_endings": ["in the same DFT with TiIr₃ ending in TiIr, Ir₂ at 1.4 Å, TiIr at 2.7 Å, which ranks 0.71 J/m² behind: electron barrier 0.58 eV, hole barrier 0.67 eV, dipole −0.45 eV and work of separation 1.60 J/m², with a bare work function of 4.34 eV for TiIr₃ and Ti–Se nearest across (its joined cell's furthest atom, of Ir, moved 0.21 Å)"], "bonding": "shortest distance across 2.58 Å (Ir–Se, the film's atom first); contacts within 1.17 times their covalent radii and 0.7 Å of both atoms' shortest: Ir–Se 19.2 per nm² at 2.58–2.79 Å, Ti–Se 4.8 per nm² at 2.73 Å, Ir–Sc 12.0 per nm² at 2.75–2.79 Å", "structure": {"cell_A": [[6.645, 0.0, 0.0], [2.197, 6.271, 0.0], [0.0, 0.0, 48.0]], "symbols": "Sc Se Se Sc Se Se Sc Se Se Sc Sc Se Se Sc Se Se Sc Se Se Sc Sc Se Se Sc Se Se Sc Se Se Sc Sc Se Se Sc Se Se Sc Se Se Sc Ti Ir Ir Ir Ti Ir Ir Ir Ti Ir Ir Ir Ti Ir Ir Ir Ti Ir Ir Ir Ti Ir Ir Ir Ti Ir Ir Ir Ti Ir Ir Ir Ti Ir Ir Ir Ti Ir Ir Ir", "substrate_atoms": 40, "positions_from_the_learned_potential_A": [[4.42, 3.14, 7.11], [6.49, 4.61, 6.73], [2.34, 1.65, 6.74], [7.74, 3.14, 8.59], [5.55, 1.52, 8.74], [3.29, 4.76, 8.74], [3.32, 0.01, 8.6], [2.23, 1.61, 10.55], [6.62, 4.67, 10.55], [4.42, 3.14, 10.64], [7.74, 3.14, 12.5], [3.31, 4.67, 12.52], [5.53, 1.6, 12.52], [6.64, 0.0, 14.38], [6.64, 4.69, 14.41], [2.2, 1.58, 14.41], [4.42, 3.14, 14.44], [5.57, 1.55, 16.3], [3.28, 4.72, 16.3], [7.74, 3.14, 16.32], [0.0, 0.0, 18.25], [2.18, 1.58, 18.27], [6.66, 4.69, 18.27], [3.32, 0.0, 20.13], [3.3, 4.72, 20.16], [5.54, 1.55, 20.16], [1.1, 3.14, 20.19], [6.63, 4.74, 22.05], [2.21, 1.53, 22.05], [8.84, 6.27, 22.07], [5.52, 6.27, 23.97], [5.54, 1.54, 24.06], [3.3, 4.73, 24.06], [4.42, 3.13, 25.88], [2.22, 1.57, 25.8], [6.61, 4.69, 25.8], [2.2, 6.26, 25.94], [3.18, 4.59, 27.9], [5.66, 1.67, 27.91], [5.52, 6.27, 27.72], [5.55, 1.58, 41.22], [3.34, 0.01, 41.27], [5.55, 3.94, 40.08], [3.33, 2.36, 40.09], [3.34, 0.02, 38.67], [5.55, 1.58, 38.69], [3.34, 2.37, 37.32], [5.54, 3.93, 37.32], [5.55, 1.58, 35.97], [3.34, 0.01, 35.97], [5.54, 3.93, 34.61], [3.33, 2.37, 34.61], [3.34, 0.01, 33.26], [5.55, 1.58, 33.27], [3.33, 2.36, 31.9], [5.55, 3.94, 31.9], [5.53, 1.57, 30.66], [3.34, 0.01, 30.48], [5.56, 3.91, 29.22], [3.34, 2.38, 29.21], [3.33, 4.72, 41.22], [1.12, 3.15, 41.27], [1.13, 0.8, 40.08], [7.76, 5.5, 40.09], [1.11, 3.15, 38.67], [3.33, 4.72, 38.69], [7.76, 5.5, 37.32], [1.12, 0.8, 37.32], [3.32, 4.72, 35.97], [1.11, 3.15, 35.97], [1.12, 0.8, 34.61], [7.75, 5.5, 34.61], [1.11, 3.15, 33.23], [3.32, 4.71, 33.26], [7.75, 5.5, 31.9], [1.13, 0.8, 31.9], [3.35, 4.73, 30.65], [1.12, 3.15, 30.49], [1.11, 0.81, 29.21], [7.77, 5.5, 29.21]], "relaxed_positions_A": [[4.42, 3.14, 7.11], [6.49, 4.61, 6.73], [2.34, 1.65, 6.74], [7.74, 3.14, 8.59], [5.55, 1.52, 8.74], [3.29, 4.76, 8.74], [3.32, 0.01, 8.6], [2.23, 1.61, 10.55], [6.62, 4.67, 10.55], [4.42, 3.14, 10.64], [7.74, 3.14, 12.5], [3.31, 4.67, 12.52], [5.53, 1.6, 12.52], [6.64, 0.0, 14.38], [6.64, 4.69, 14.41], [2.2, 1.58, 14.41], [4.42, 3.14, 14.44], [5.57, 1.55, 16.3], [3.28, 4.72, 16.3], [7.74, 3.14, 16.32], [0.0, 0.0, 18.25], [2.18, 1.58, 18.27], [6.66, 4.69, 18.27], [3.32, 0.0, 20.13], [3.3, 4.72, 20.16], [5.54, 1.55, 20.16], [1.1, 3.14, 20.19], [6.63, 4.74, 22.05], [2.21, 1.53, 22.05], [8.84, 6.27, 22.07], [5.52, 6.27, 23.98], [5.54, 1.54, 24.06], [3.3, 4.73, 24.06], [4.42, 3.13, 25.88], [2.22, 1.58, 25.82], [6.62, 4.69, 25.82], [2.2, 6.27, 25.93], [3.19, 4.6, 27.9], [5.66, 1.67, 27.9], [5.52, 6.27, 27.73], [5.55, 1.58, 41.21], [3.34, 0.01, 41.26], [5.55, 3.93, 40.07], [3.33, 2.36, 40.08], [3.34, 0.01, 38.66], [5.55, 1.58, 38.68], [3.33, 2.36, 37.31], [5.54, 3.93, 37.32], [5.55, 1.58, 35.96], [3.34, 0.01, 35.96], [5.54, 3.93, 34.6], [3.33, 2.36, 34.6], [3.34, 0.01, 33.26], [5.55, 1.58, 33.26], [3.33, 2.36, 31.89], [5.54, 3.93, 31.89], [5.53, 1.56, 30.63], [3.34, 0.01, 30.48], [5.54, 3.91, 29.2], [3.33, 2.38, 29.2], [3.33, 4.71, 41.21], [1.12, 3.15, 41.26], [1.13, 0.8, 40.07], [7.76, 5.5, 40.08], [1.11, 3.15, 38.66], [3.32, 4.72, 38.68], [7.76, 5.5, 37.31], [1.12, 0.79, 37.32], [3.32, 4.71, 35.96], [1.11, 3.15, 35.96], [1.12, 0.8, 34.6], [7.75, 5.5, 34.6], [1.11, 3.15, 33.24], [3.32, 4.72, 33.25], [7.75, 5.5, 31.89], [1.12, 0.79, 31.89], [3.35, 4.73, 30.63], [1.11, 3.15, 30.5], [1.1, 0.81, 29.19], [7.77, 5.49, 29.19]], "largest_force_eV_per_A": 0.051}, "notes_on_the_results": {"warnings": ["The Fermi level has reached r²SCAN's own conduction band, whose carriers hold it back, so the barriers are less sure. The edges are read just behind the relaxed atoms."]}, "run_times": ["structure search with the learned potential PET-MAD and D3 (80 atoms): 165 s on 16 vCPUs (AMD EPYC).", "r²SCAN+rVV10 potentials and edges of a bulk crystal in our DFT code (20 atoms): 9 s on 16 vCPUs (AMD EPYC).", "HSE06 band edges of a bulk crystal in our DFT code (20 atoms): 35 s on 60 vCPUs (AMD EPYC).", "r²SCAN+rVV10 relaxation of a slab in our DFT code, 5 runs (40 to 80 atoms): 42 to 326 s each on 16 vCPUs (AMD EPYC, Intel Xeon).", "r²SCAN+rVV10 single point of a slab in our DFT code, 5 runs (40 to 80 atoms): 56 to 260 s each on 16 vCPUs (AMD EPYC, Intel Xeon)."]}